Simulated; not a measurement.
{"material": "amorphous Ge₃₁As₁₂Se₅₇", "family": "chalcogenide glasses", "design": {"Ge": 31, "As": 12, "Sb": 0, "Si": 0, "Ga": 0, "chalcogens": {"Se": 100}}, "nominal_atomic_percent": {"Ge": 31, "As": 12, "Se": 57.0}, "method": "One small cell of this glass, which a learned potential quenched from the melt. r²SCAN-D3 in the DFT code relaxed the atoms without spin, in a cell whose volume the potential had set, and HSE06 was run on the result. A gap lies between a cell's highest filled and lowest empty levels at Γ. The gap without tail states leaves about four orbitals per hundred atoms out of each band. The formation energy is from the elements' crystals, with no correction. The quench is many orders of magnitude faster than any real melt's, and the glass has no hydrogen or pores, so a deposited film may be denser or lighter. This composition may crystallise or unmix when it is really melted. In tests r²SCAN-D3 lowered the potential's resting cells by 20 to 75 meV/atom, so the potential's structures are approximate.", "check_against_measurements": "None of these values has been checked against measurements.", "atoms_in_the_cell": {"As": 10, "Ge": 25, "Se": 46}, "shows_crystalline_order": false, "formation_energy_ev_per_atom": -0.132, "r2scan_gap_ev": 1.142, "r2scan_gap_without_tail_states_ev": 1.675, "hse06_gap_ev": 1.538, "hse06_gap_without_tail_states_ev": 2.172, "relaxation": {"converged": true, "steps": 15, "energy_change_ev": -2.642, "largest_force_left_ev_per_angstrom": 0.03}, "structure_from_the_learned_potential": {"cubic_cell_side_angstrom": 13.417, "positions_angstrom": {"As": [[5.333, 9.809, 6.323], [5.476, 8.474, 8.426], [13.209, 1.032, 4.586], [11.058, 4.529, 12.715], [6.512, 6.319, 7.673], [1.074, 3.698, 13.357], [9.989, 6.706, 12.099], [3.702, 1.183, 1.686], [13.168, 4.515, 11.334], [3.215, 7.622, 4.421]], "Ge": [[11.645, 13.057, 2.263], [12.58, 6.29, 4.708], [9.025, 12.022, 0.971], [4.631, 10.002, 1.982], [0.325, 7.279, 0.892], [5.543, 3.012, 6.3], [1.881, 4.13, 5.728], [3.156, 7.59, 8.258], [1.608, 8.835, 11.159], [9.904, 7.795, 8.066], [7.86, 1.303, 8.23], [9.183, 4.503, 9.328], [1.102, 2.365, 8.787], [9.678, 0.914, 4.657], [5.528, 12.934, 1.523], [7.669, 8.38, 1.086], [3.25, 5.432, 2.719], [4.307, 3.077, 3.207], [13.106, 9.505, 8.392], [10.741, 7.577, 2.369], [4.839, 0.371, 9.214], [8.047, 10.982, 8.466], [2.431, 2.161, 11.973], [7.948, 13.049, 11.074], [1.321, 12.383, 9.92]], "Se": [[6.039, 0.514, 6.883], [8.425, 7.006, 6.397], [1.683, 9.107, 7.103], [3.005, 3.23, 9.908], [12.572, 11.669, 9.281], [12.865, 8.237, 10.361], [0.035, 3.671, 7.085], [0.285, 12.486, 3.207], [9.02, 9.224, 9.744], [2.732, 5.435, 0.246], [4.412, 11.408, 0.077], [6.724, 1.786, 10.299], [6.52, 2.983, 4.025], [11.065, 5.857, 8.854], [3.421, 5.549, 6.877], [6.084, 11.416, 3.26], [8.871, 3.208, 7.304], [8.776, 8.622, 3.174], [5.568, 7.985, 4.734], [12.723, 2.345, 10.356], [4.559, 2.086, 13.068], [8.171, 10.216, 13.072], [11.455, 9.025, 6.738], [0.985, 4.707, 3.562], [1.523, 9.257, 0.064], [1.359, 0.026, 12.088], [8.218, 6.224, 0.224], [9.582, 3.222, 11.328], [11.49, 1.933, 2.966], [11.133, 12.646, 0.014], [7.561, 0.514, 0.75], [5.338, 7.905, 1.158], [11.555, 0.216, 6.096], [9.443, 12.984, 8.776], [6.176, 11.604, 9.898], [2.821, 6.886, 10.516], [10.87, 5.376, 3.124], [2.906, 10.636, 10.216], [12.859, 8.384, 3.223], [3.22, 2.166, 5.295], [1.837, 0.247, 7.942], [7.629, 10.612, 6.183], [9.787, 11.972, 3.355], [7.258, 5.783, 9.905], [11.329, 8.199, 0.099], [2.632, 9.66, 3.24]]}}, "structure_relaxed_by_dft": {"cubic_cell_side_angstrom": 13.417, "positions_angstrom": {"As": [[5.36, 9.868, 6.598], [5.491, 8.272, 8.497], [13.097, 1.023, 4.897], [11.072, 4.573, 12.769], [6.499, 6.196, 7.51], [0.966, 3.462, 13.407], [10.113, 6.802, 12.134], [3.689, 1.239, 1.73], [13.185, 4.455, 11.397], [3.124, 7.954, 4.536]], "Ge": [[12.494, 0.081, 1.729], [12.582, 6.33, 4.668], [9.244, 12.194, 0.804], [4.64, 10.106, 2.015], [0.244, 7.207, 0.905], [5.592, 3.08, 6.382], [1.918, 4.099, 5.813], [3.235, 7.453, 7.998], [1.466, 8.649, 11.013], [9.835, 7.821, 8.012], [7.858, 1.188, 8.337], [9.117, 4.483, 9.336], [0.968, 2.304, 8.908], [9.808, 0.384, 4.243], [5.509, 13.01, 1.638], [7.734, 8.5, 1.101], [3.237, 5.442, 2.653], [4.301, 3.116, 3.229], [13.059, 9.845, 8.414], [10.78, 7.738, 2.397], [4.934, 0.149, 9.258], [7.947, 10.929, 8.633], [2.477, 2.103, 12.028], [8.071, 13.036, 11.477], [1.06, 12.332, 10.07]], "Se": [[6.08, 0.471, 6.934], [8.479, 6.82, 6.36], [2.012, 8.922, 6.561], [2.981, 3.081, 9.911], [12.277, 11.653, 10.05], [12.715, 8.174, 10.255], [0.109, 3.804, 7.271], [0.704, 12.838, 3.462], [8.806, 9.033, 9.802], [2.573, 5.222, 0.248], [4.415, 11.517, 0.136], [6.769, 1.726, 10.37], [6.516, 3.193, 4.097], [10.98, 5.885, 8.922], [3.668, 5.459, 6.618], [6.077, 11.461, 3.349], [9.016, 3.018, 7.412], [8.802, 8.774, 3.203], [5.513, 8.247, 4.812], [12.487, 2.387, 10.34], [4.613, 2.084, 13.082], [8.305, 10.299, 13.06], [11.233, 9.221, 6.818], [1.024, 4.66, 3.675], [1.643, 9.003, 13.338], [1.437, 13.388, 12.163], [8.26, 6.358, 0.212], [9.43, 3.405, 11.462], [11.544, 2.012, 3.239], [10.379, 13.33, 12.511], [7.568, 0.537, 0.86], [5.433, 8.007, 1.24], [11.395, 13.197, 6.02], [9.396, 12.86, 8.904], [5.931, 11.327, 9.763], [2.651, 6.716, 10.182], [10.915, 5.497, 2.999], [2.623, 10.494, 9.972], [12.924, 8.456, 3.252], [3.267, 2.164, 5.319], [1.485, 0.169, 8.028], [7.703, 10.49, 6.349], [10.659, 11.822, 2.656], [7.111, 5.613, 9.77], [11.369, 8.364, 0.122], [2.59, 9.893, 3.162]]}}, "run_times": ["a learned potential's quench at 0.5 K/ps in LAMMPS, 4 melts to a run, 4 runs (400 atoms): 7,455 to 8,074 s each on 4 vCPUs (AMD EPYC).", "a learned potential's quench of 6 small cells in LAMMPS (81 atoms): 319 s on 4 vCPUs (AMD EPYC).", "r²SCAN-D3 relaxation, 6 runs (78 to 81 atoms): 129 to 376 s each on 16 vCPUs (AMD EPYC).", "r²SCAN-D3 single point, 6 runs (78 to 81 atoms): 9 to 25 s each on 16 vCPUs (AMD EPYC, Intel Xeon).", "HSE06 single point, 6 runs (78 to 81 atoms): 32 to 63 s each on 16 vCPUs (AMD EPYC, Intel Xeon)."]}